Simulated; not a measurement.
{"material": "P4/mmm TiAl(110) on P-4m2 Ga₂AsP(100) [zincblende (110)]", "family": "metals on semiconductors and insulators", "design": {"substrate": "Ga2AsP", "film": "TiAl", "fit": 1}, "method": "One abrupt interface between two stoichiometric slabs in vacuum, at 0 K, with the film strained to the substrate. Indices are on the axes of each space group's standard setting. Each crystal was relaxed beforehand in r²SCAN+rVV10 in VASP. The learned potential PET-MAD ranked its faces and endings, and with D3 chose the arrangement, and but for magnetic metals and some other magnets set the film's thinning and inner displacements and each slab's far face, which DFT holds as they are. r²SCAN+rVV10 in our DFT code (PAW, 480 eV, dipole correction) relaxed up to 6 Å on each side of the interface, and the same atoms of each slab alone, for up to three pairs of endings. The values are those of the pair with the highest work of separation less the cost of its two cuts, which is the potential's less what the bare slabs gain in DFT. Band edges are those of the unstrained bulk crystals in HSE06, plus any spin–orbit shift from r²SCAN in VASP, lined up by the atoms' potentials in each slab's middle, and followed to the interface along any field there.", "check_against_measurements": {"summary": "The barriers were compared with published measurements on 249 pairs, whatever face was measured and with a pair's two barriers related by its measured gap, and were 0.45 eV off for electrons and 0.53 for holes (root mean square), with the largest misses on wide gaps. Their differences between two substrates under one metal beat predicting none, though for electrons only narrowly without the gaps of over 5 eV, but those between two metals on one substrate didn't: they were 0.44 eV off against 0.38, though 70% of those measured at 0.2 eV or more had the right sign. The works were compared with those of 62 pairs, mostly from liquid drops on ceramics or glass and then raised by 28% (the median by which the solid metals' calculated surface energies exceed their liquids' measured surface tensions), and were 0.76 J/m² too high on average, most of all on nitrides, SiC and diamond, and their differences were worse than predicting none (1.04 against 0.54 J/m²). The dipole is unchecked. Where two metals' barriers were calculated to differ by 0.65 eV or more, the measured difference was typically a third of that, so a ranking of metals is the calculation's, and may not hold in real contacts. The 25 electron barriers that were calculated at 0.6 eV or less, with 1.5 eV or more for holes, were 0.5 eV too low on average. About a fifth of the library was added after this comparison: most of its magnets, ordered alloys and semimetals, every crystal of over 24 atoms, and those with Pr, Nd or a noble gas. Eleven electron barriers with those metals, seven of them Cr's, were then 0.77 eV off, or 0.43 without Cr on BN, which was 2.2 eV too low. Three more were stopped unfinished.", "properties": {"electron barrier": {"bar": "missed, with an error in a change of substrate of 0.63 eV, against a bar of 0.40 and 1.31 for predicting no change", "least_change_taken_as_resolved": "0.65 eV"}, "hole barrier": {"bar": "missed, with an error in a change of substrate of 0.80 eV, against a bar of 0.40 and 1.71 for predicting no change", "least_change_taken_as_resolved": "0.8 eV"}}, "failed": {"a barrier's change between two metals on one substrate": "an error of 0.44 eV, against a bar of 0.40 and 0.38 for predicting no change", "work of separation": "an error in a change of 1.04 J/m², against a bar of 0.45 and 0.54 for predicting no change"}}, "known_limit": "Against measurements of liquid metals on crystals with a gap, this method's works of separation did worse than predicting no change. They are those of ideal, clean faces, and can be many times the measured ones, above all on diamond, SiC and nitrides.", "warnings": ["Under this face, Ga₂AsP's ordered cell has planes with unlike shares of As and P, where a random alloy's are alike. So its bare levels and the values belong to this ordering and ending, and needn't be the alloy's.", "Ga₂AsP is a small ordered cell, which stands for a crystal whose mixed atoms are usually disordered. Its gap and band edges may differ from a random one's by a few tenths of an eV.", "Nothing tests how far the two crystals would react in time, or whether this interface could be grown. Other faces, endings or oxygen contents can give very different values."], "caution": "Some of these results are doubtful; see the notes after them.", "substrate": {"formula": "Ga2AsP", "space_group": "P-4m2", "lattice_lengths_A": [3.912, 3.912, 5.561], "face": "(100)", "cells_in_the_ending": 1, "outer_planes_before_relaxing": "GaP, GaAs at 2.0 Å", "on_the_relaxed_bare_face": "each element's outermost atom lies at a depth of 0.0 Å for P, 0.5 Å for Ga and 2.1 Å for As", "hse06_gap_eV": 1.76, "r2scan_rvv10_gap_without_spin_orbit_coupling_eV": 1.45, "spin_orbit_coupling_included": true, "bare_ionisation_energy_eV": 5.4, "bare_electron_affinity_eV": 3.64}, "film": {"formula": "TiAl", "space_group": "P4/mmm", "lattice_lengths_A": [2.806, 2.806, 4.061], "face": "(110)", "cells_in_the_ending": 1, "outer_planes_before_relaxing": "TiAl, TiAl at 2.0 Å", "on_the_relaxed_bare_face": "each element's outermost atom lies at a depth of 0.0 Å for Al and 0.0 Å for Ti", "note": "The lattice lengths are the unstrained crystal's, and the bare levels the strained film's.", "bare_work_function_eV": 4.19}, "fit": "4 cells of TiAl(110) on 3 of Ga₂AsP(100), with [1-10] along [010], in 65.3 Å² and 120 atoms; the film is strained by +2.7% and −1.4% in the plane and −0.5% along its normal", "values": {"electron_barrier_eV": 1.01, "hole_barrier_eV": 0.75, "work_of_separation_J_per_m2": 1.91, "shortest_distance_across_A": 2.43, "interface_dipole_eV": -0.46}, "standard_errors": {}, "definitions": {"electron_barrier_eV": "The substrate's conduction edge less the Fermi level.", "hole_barrier_eV": "The Fermi level less the substrate's valence edge.", "work_of_separation_J_per_m2": "The energy to part the interface into two relaxed slabs, with the film still strained.", "shortest_distance_across_A": "The shortest distance between an atom of the substrate and one of the film.", "interface_dipole_eV": "How far joining raises the film's levels against the substrate's, from where a common vacuum level puts them."}, "search": ["the learned potential PET-MAD, with D3's dispersion, relaxed 32 placings of 2 pairs of endings, and has a work of separation of 2.08 J/m² for this one", "Ga₂AsP ends, before relaxing and in one cell of its face, in GaP, GaAs at 2.0 Å", "TiAl ends, before relaxing and in one cell of its face, in TiAl, TiAl at 2.0 Å", "Ga₂AsP's indices are on its ordered cell's axes, and its (100) is the (110) face of its parent zincblende", "TiAl's (110) is (100) on the fcc-like axes that are often used for it"], "other_endings": ["in the same DFT with Ga₂AsP ending in GaAs, GaP at 2.0 Å, which ranks 0.13 J/m² behind: electron barrier 1.01 eV, hole barrier 0.75 eV, dipole −0.45 eV and work of separation 1.77 J/m², with a bare ionisation energy of 5.38 eV for Ga₂AsP and Ti–As nearest across (its joined cell's furthest atom, of As, moved 1.07 Å; less sure, for the start of a reaction or of mixing)"], "bonding": "shortest distance across 2.43 Å (Ti–P, the film's atom first); contacts within 1.17 times their covalent radii and 0.7 Å of both atoms' shortest: Ti–P 7.7 per nm² at 2.43–2.79 Å, Al–P 6.1 per nm² at 2.51–2.64 Å, Al–Ga 4.6 per nm² at 2.52–2.73 Å, Ti–Ga 6.1 per nm² at 2.66–2.73 Å", "structure": {"cell_A": [[3.912, 0.0, 0.0], [0.0, 16.683, 0.0], [0.0, 0.0, 48.0]], "symbols": "Ga As Ga P Ga As Ga P Ga As Ga P Ga As Ga P Ga As Ga P Ga As Ga P Ga As Ga P Ga As Ga P Ga As Ga P Ga As Ga P Ga As Ga P Ga As Ga P Ga As Ga P Ga As Ga P Ga As Ga P Ga As Ga P Ga As Ga P Ga As Ga P Ti Al Ti Al Ti Al Ti Al Ti Al Ti Al Ti Al Ti Al Ti Al Ti Al Ti Al Ti Al Ti Al Ti Al Ti Al Ti Al Ti Al Ti Al Ti Al Ti Al Ti Al Ti Al Ti Al Ti Al", "substrate_atoms": 72, "positions_from_the_learned_potential_A": [[1.96, 4.55, 7.88], [0.0, 0.17, 7.15], [0.01, 1.43, 9.27], [1.96, 2.78, 9.42], [1.96, 4.15, 11.37], [0.0, 0.04, 11.31], [0.0, 1.44, 13.29], [1.96, 2.78, 13.29], [1.96, 4.12, 15.25], [0.0, 0.0, 15.25], [0.0, 1.44, 17.21], [1.96, 2.78, 17.21], [1.96, 4.12, 19.16], [0.0, 0.0, 19.16], [0.0, 1.44, 21.12], [1.96, 2.78, 21.12], [1.96, 4.12, 23.08], [0.0, 0.0, 23.08], [3.91, 1.5, 24.96], [1.95, 2.81, 25.07], [1.95, 3.99, 27.16], [3.91, 0.0, 26.82], [3.91, 0.83, 29.04], [1.96, 2.72, 29.3], [1.96, 10.11, 7.88], [0.0, 5.73, 7.15], [0.01, 7.0, 9.27], [1.96, 8.34, 9.42], [1.96, 9.71, 11.37], [0.0, 5.6, 11.31], [0.0, 7.0, 13.29], [1.96, 8.34, 13.29], [1.96, 9.68, 15.25], [0.0, 5.56, 15.25], [0.0, 7.0, 17.21], [1.96, 8.34, 17.21], [1.96, 9.68, 19.16], [0.0, 5.56, 19.16], [0.0, 7.0, 21.12], [1.96, 8.34, 21.12], [1.96, 9.68, 23.08], [0.0, 5.56, 23.08], [3.91, 6.91, 25.09], [1.95, 8.27, 24.97], [1.95, 9.77, 26.75], [3.91, 5.46, 27.14], [3.9, 7.15, 28.9], [1.94, 8.49, 28.65], [1.96, 15.67, 7.88], [0.0, 11.29, 7.15], [0.01, 12.56, 9.27], [1.96, 13.91, 9.42], [1.96, 15.27, 11.37], [0.0, 11.16, 11.31], [0.0, 12.56, 13.29], [1.96, 13.9, 13.29], [1.96, 15.24, 15.25], [0.0, 11.12, 15.25], [0.0, 12.56, 17.21], [1.96, 13.9, 17.21], [1.96, 15.24, 19.16], [0.0, 11.12, 19.16], [0.0, 12.56, 21.12], [1.96, 13.9, 21.12], [1.96, 15.24, 23.08], [0.0, 11.12, 23.08], [3.91, 12.62, 24.99], [1.95, 13.92, 25.06], [1.95, 15.28, 27.02], [3.91, 11.18, 26.89], [3.87, 12.2, 29.09], [1.95, 14.89, 29.42], [3.91, 8.71, 40.84], [1.95, 6.62, 40.85], [1.95, 8.7, 38.89], [3.91, 6.62, 38.92], [3.91, 8.71, 36.94], [1.95, 6.62, 36.94], [1.95, 8.72, 35.03], [3.91, 6.61, 35.0], [3.91, 8.72, 33.1], [1.95, 6.61, 33.09], [1.95, 8.6, 31.03], [3.91, 6.56, 31.34], [3.91, 4.54, 40.84], [1.95, 2.45, 40.85], [1.95, 4.53, 38.89], [3.91, 2.45, 38.92], [3.91, 4.54, 36.94], [1.95, 2.45, 36.94], [1.95, 4.51, 35.02], [3.91, 2.42, 34.98], [3.91, 4.48, 33.07], [1.95, 2.43, 33.02], [1.95, 4.56, 31.07], [3.91, 2.57, 31.12], [3.91, 0.36, 40.84], [1.95, 14.96, 40.85], [1.95, 0.36, 38.89], [3.91, 14.96, 38.92], [3.91, 0.36, 36.94], [1.95, 14.96, 36.94], [1.95, 0.35, 34.97], [3.91, 14.98, 34.95], [3.91, 0.36, 32.93], [1.95, 14.97, 32.96], [1.95, 0.42, 30.85], [3.9, 14.95, 30.98], [3.91, 12.88, 40.84], [1.95, 10.79, 40.85], [1.95, 12.88, 38.89], [3.91, 10.79, 38.92], [3.91, 12.88, 36.94], [1.95, 10.79, 36.94], [1.95, 12.9, 34.99], [3.91, 10.82, 34.98], [3.91, 12.92, 33.0], [1.95, 10.8, 33.01], [1.95, 12.81, 30.91], [3.91, 10.7, 31.19]], "relaxed_positions_A": [[1.96, 4.55, 7.88], [0.0, 0.17, 7.15], [0.01, 1.43, 9.27], [1.96, 2.78, 9.42], [1.96, 4.15, 11.37], [0.0, 0.04, 11.31], [0.0, 1.44, 13.29], [1.96, 2.78, 13.29], [1.96, 4.12, 15.25], [0.0, 0.0, 15.25], [0.0, 1.44, 17.21], [1.96, 2.78, 17.21], [1.96, 4.12, 19.16], [0.0, 0.0, 19.16], [0.0, 1.44, 21.12], [1.96, 2.78, 21.12], [1.96, 4.12, 23.08], [0.0, 0.0, 23.08], [3.91, 1.5, 24.96], [1.95, 2.8, 25.05], [1.95, 3.97, 27.14], [3.91, -0.0, 26.83], [3.91, 0.75, 29.09], [1.95, 2.78, 29.35], [1.96, 10.11, 7.88], [0.0, 5.73, 7.15], [0.01, 7.0, 9.27], [1.96, 8.34, 9.42], [1.96, 9.71, 11.37], [0.0, 5.6, 11.31], [0.0, 7.0, 13.29], [1.96, 8.34, 13.29], [1.96, 9.68, 15.25], [0.0, 5.56, 15.25], [0.0, 7.0, 17.21], [1.96, 8.34, 17.21], [1.96, 9.68, 19.16], [0.0, 5.56, 19.16], [0.0, 7.0, 21.12], [1.96, 8.34, 21.12], [1.96, 9.68, 23.08], [0.0, 5.56, 23.08], [3.91, 6.93, 25.09], [1.96, 8.29, 25.0], [1.95, 9.79, 26.81], [3.91, 5.43, 27.08], [3.91, 7.09, 28.87], [1.95, 8.42, 28.66], [1.96, 15.67, 7.88], [0.0, 11.29, 7.15], [0.01, 12.56, 9.27], [1.96, 13.91, 9.42], [1.96, 15.27, 11.37], [0.0, 11.16, 11.31], [0.0, 12.56, 13.29], [1.96, 13.9, 13.29], [1.96, 15.24, 15.25], [0.0, 11.12, 15.25], [0.0, 12.56, 17.21], [1.96, 13.9, 17.21], [1.96, 15.24, 19.16], [0.0, 11.12, 19.16], [0.0, 12.56, 21.12], [1.96, 13.9, 21.12], [1.96, 15.24, 23.08], [0.0, 11.12, 23.08], [3.91, 12.6, 25.0], [1.95, 13.92, 25.04], [1.95, 15.26, 27.02], [3.91, 11.21, 26.95], [3.9, 12.23, 29.16], [1.95, 14.87, 29.42], [3.91, 8.72, 40.91], [1.95, 6.63, 40.92], [1.95, 8.72, 38.96], [3.91, 6.63, 38.99], [3.91, 8.72, 37.0], [1.95, 6.63, 37.0], [1.95, 8.72, 35.07], [3.91, 6.62, 35.05], [3.91, 8.73, 33.14], [1.95, 6.62, 33.11], [1.95, 8.67, 31.08], [3.91, 6.58, 31.33], [3.91, 4.55, 40.91], [1.95, 2.46, 40.92], [1.95, 4.55, 38.96], [3.91, 2.46, 38.99], [3.91, 4.55, 37.0], [1.95, 2.46, 37.0], [1.95, 4.54, 35.07], [3.91, 2.43, 35.02], [3.91, 4.5, 33.12], [1.95, 2.44, 33.03], [1.95, 4.57, 31.1], [3.91, 2.59, 31.11], [3.91, 0.38, 40.91], [1.95, 14.97, 40.92], [1.95, 0.37, 38.96], [3.91, 14.97, 38.99], [3.91, 0.38, 37.0], [1.95, 14.97, 37.0], [1.95, 0.36, 35.03], [3.91, 14.99, 34.99], [3.91, 0.37, 32.98], [1.95, 14.99, 32.98], [1.95, 0.44, 30.86], [3.91, 14.94, 30.99], [3.91, 12.89, 40.91], [1.95, 10.8, 40.92], [1.95, 12.89, 38.96], [3.91, 10.8, 38.99], [3.91, 12.89, 37.0], [1.95, 10.8, 37.0], [1.95, 12.9, 35.04], [3.91, 10.82, 35.03], [3.91, 12.92, 33.05], [1.95, 10.82, 33.05], [1.95, 12.81, 30.96], [3.91, 10.71, 31.22]], "largest_force_eV_per_A": 0.02}, "notes_on_the_results": {"warnings": ["The crystals have begun to react or mix, and the values include that. These atoms have lost at least half of their shortest bonds to their own crystal, and are bonded to the other: 1 Ga of Ga₂AsP (from P to Al) and 1 P of Ga₂AsP (from Ga to Al)."]}, "run_times": ["structure search with the learned potential PET-MAD and D3 (120 atoms): 332 s on 16 vCPUs (AMD EPYC).", "r²SCAN+rVV10 potentials and edges of a bulk crystal in our DFT code (4 atoms): 7 s on 16 vCPUs (Intel Xeon).", "HSE06 band edges of a bulk crystal in our DFT code (4 atoms): 6 s on 16 vCPUs (AMD EPYC).", "r²SCAN+rVV10 relaxation of a slab in our DFT code, 5 runs (48 to 120 atoms): 44 to 697 s each on 16 vCPUs (Intel Xeon).", "r²SCAN+rVV10 single point of a slab in our DFT code, 5 runs (48 to 120 atoms): 62 to 331 s each on 16 vCPUs (Intel Xeon)."]}